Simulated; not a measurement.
{"property": "binding of a point defect to a dislocation", "host": "Nb", "host_structure": "bcc", "dislocation": "1/2⟨111⟩ screw dislocation", "burgers_vector": "1/2⟨111⟩, 2.83 Å long", "line": "⟨111⟩", "defect": "Ge in place of Nb", "series": ["Substitutes for Nb, and its vacancy, at the 1/2⟨111⟩ screw dislocation in Nb, by defect", "Ge in place of Nb at the dislocations of Nb, by dislocation", "Substitutional Ge at the 1/2⟨111⟩ screw dislocation in bcc elements, by host"], "definition": "The defect's energy in the perfect crystal less that at its best place found at the core, each over the same cell without it, so that a positive value means attraction. The defect is defined by the atoms added and removed, and may take any shape.", "cell": "A periodic cell of 405 atoms, 8.5 Å long along the line, has two straight dislocations of opposite sign. Each lies 20 Å from the nearest other, and the cell was strained to cancel its mean normal stresses across the line, which leaves shear stresses of up to 0.1 GPa. One dislocation takes the defect.", "method": "Plane-wave PAW DFT in our DFT code, at 0 K, with no vibrations or spin–orbit coupling. Every run has a cutoff of 330 eV (the middle of its fade, and below the program's default for many elements) and Gaussian smearing of 0.25 eV. PBEsol relaxed the structures, at its own lattice. The values in r²SCAN and RPBE are single points on those, scaled to each one's own volume. Each supercell's energy follows our DFT code's search for lower electronic states, magnetic ones included. The reference is a perfect supercell of 216 atoms with the same length along the line. Forces are under 0.02 eV/Å, with the atoms over 11 Å across the line from the defect held, on a 1×1×2 k-mesh that is shifted by a quarter step. Half-shifted meshes of 2×2×7 and 3×3×7 in the two cells, run from the same moments with no new search, change PBEsol's binding by +0.07 eV, which is added to each method's value. They also decide between places within 0.08 eV.", "search": "At the core the learned potential PET-MAD made 31 relaxations, from unlike sites and from random leaps. DFT relaxed 4 structures: the lowest of those and some sites picked for their strain or bonding. The perfect crystal was searched likewise, with 1 in DFT.", "known_errors": "This kind of calculation narrowly missed its check against measurements. r²SCAN gave 9 of 13 bindings within a factor of 1.5 (median error 18%), while H in Al, N in Fe, O in Ta and Ag in Al were 36 to 70% too weak. Differences between like cases had 13 of 16 signs right, but a median error of 53%, where 50% was allowed. That covers only the hosts Al, Fe, Ni, Cu, Ag, Ta and W. In a test with embedded-atom potentials, this cell bound a vacancy 1% more strongly in W and 7% more strongly in Fe than a cell over twice as wide. In 5 DFT repeats, a line at least half as long again changed the binding by 0.015 eV (3%) on average. In 11 random cases, a search twice as wide and from another seed changed none by over 0.03 eV (3%). On nine bindings in Al, Cu, Mo and W, eight of them in smaller cells, r²SCAN in VASP differed by 0.012 eV (2%) on average, and by at most 0.035 eV (9%). On 27 in Al, Nb and Ta it differed by 0.029 eV (4%) on average, and most for Fe, whose moments differed too: by 0.12 eV (14%) in Ta, and by 0.23 eV in Nb, where our DFT code found no binding. In 58 tests of r²SCAN, PBEsol and RPBE on small cells, these settings gave forces within 0.5% of those at 600 eV with the default cores.", "binding_energy_eV": {"PBEsol": 0.16, "r²SCAN": 0.2, "RPBE": 0.21}, "agreement": "All find attraction. They span 0.05 eV, or 26% of their mean size.", "by_place": {"about": "PBEsol's binding at each unlike place that it relaxed, on the relaxations' mesh, plus the finer meshes' change of the best place's binding. So the other rows can be 0.1 eV off.", "columns": ["x from the core's middle (Å)", "y", "the clean site's volume (% over the crystal's)", "nearest atoms", "binding (eV)"], "rows": [[-2.7, 1.8, 0.8, "12 Nb at 2.71–3.20 Å", 0.16], [-1.2, -0.8, 2.8, "12 Nb at 2.71–3.24 Å", 0.11], [9.7, -9.7, 0.1, "14 Nb at 2.80–3.28 Å", 0.06, "between the dislocations"], [1.5, 8.8, -0.6, "14 Nb at 2.76–3.34 Å", -0.02]]}, "structures_in_PBEsol": {"about": "Of the main states. Atoms are given in Å from the guest, with z along the line, and at the core y normal to {110}. The crystal's nearest neighbours are 2.83 Å apart. A Löwdin charge depends on its basis, and suits only a comparison of the two places.", "clean_core": {"atoms_unlike_the_crystal's_by_common_neighbour_analysis_in_2.83_ang_of_line": {"other": 3}}, "at_the_core": {"ang_from_the_core's_middle": 3.3, "clean_site's_Voronoi_volume_percent_over_the_crystal's": 0.8, "nearest_atoms": "12 Nb at 2.71–3.20 Å", "ang_off_its_site": 0.16, "host_atoms_that_moved_over_0.3_bonds": 0, "Lowdin_charge_e": -0.49, "moment_added_to_the_cell_muB": 0.0, "atoms": ["Ge 0.00 0.00 0.00", "Nb -2.57 -0.05 -0.85", "Nb -1.18 2.30 0.85", "Nb 0.18 -0.14 2.76", "Nb 0.21 -0.09 -2.77", "Nb 2.77 -0.11 0.35", "Nb 1.45 -2.37 -0.34", "Nb -1.18 -2.39 1.31", "Nb 1.51 2.20 -1.31", "Nb -1.18 -2.34 -1.51", "Nb 1.47 2.18 1.51", "Nb -2.49 -0.07 1.98", "Nb -1.13 2.24 -1.98", "Nb 2.97 -0.11 -2.51", "Nb 1.55 -2.54 2.53"]}, "in_the_perfect_crystal": {"nearest_atoms": "14 Nb at 2.81–3.24 Å", "ang_off_its_site": 0.0, "host_atoms_that_moved_over_0.3_bonds": 0, "Lowdin_charge_e": -0.5, "moment_added_to_the_cell_muB": 0.0, "atoms": ["Ge 0.00 0.00 0.00", "Nb 0.00 0.00 2.81", "Nb 0.00 0.00 -2.81", "Nb 1.34 -2.31 -0.94", "Nb -1.34 2.32 0.94", "Nb 2.67 0.00 0.94", "Nb -2.67 0.00 -0.94", "Nb -1.34 -2.31 0.95", "Nb 1.34 2.31 -0.95", "Nb 2.64 0.00 -1.87", "Nb -2.64 0.00 1.87", "Nb -1.32 -2.29 -1.87", "Nb 1.32 2.29 1.87", "Nb 1.32 -2.29 1.87", "Nb -1.32 2.29 -1.87"]}}, "run_times": ["PBEsol relaxation of the host alone in the dipole's cell, with a search for lower electronic states, in our DFT code (405 atoms): 86 s on one H200.", "a search of a defect's sites and shapes, with the learned potential PET-MAD, 2 runs (216 to 405 atoms): 68 to 107 s each on 16 vCPUs (Intel Xeon).", "PBEsol relaxation of the defect in the dipole's cell, with a search for lower electronic states, in our DFT code, 4 runs (405 atoms): 75 to 90 s each on one H100.", "PBEsol single point of the host alone in the dipole's cell, on a finer mesh, in our DFT code (405 atoms): 27 s on one H200.", "PBEsol single point of the defect in the dipole's cell, on a finer mesh, in our DFT code, 2 runs (405 atoms): 32 s each on one H100.", "r²SCAN single point of the defect in the dipole's cell, with a search for lower electronic states, in our DFT code (405 atoms): 125 s on one H100.", "r²SCAN single point of the host alone in the dipole's cell, with a search for lower electronic states, in our DFT code (405 atoms): 124 s on one H100.", "RPBE single point of the defect in the dipole's cell, with a search for lower electronic states, in our DFT code (405 atoms): 70 s on one H100.", "RPBE single point of the host alone in the dipole's cell, with a search for lower electronic states, in our DFT code (405 atoms): 76 s on one H200.", "PBEsol relaxation of the host alone in the perfect supercell, with a search for lower electronic states, in our DFT code (216 atoms): 707 s on 16 vCPUs (AMD EPYC).", "PBEsol relaxation of the defect in the perfect supercell, with a search for lower electronic states, in our DFT code (216 atoms): 27 s on one H100.", "PBEsol single point of the host alone in the perfect supercell, on a finer mesh, in our DFT code (216 atoms): 22 s on one H200.", "PBEsol single point of the defect in the perfect supercell, on a finer mesh, in our DFT code (216 atoms): 26 s on one H100.", "r²SCAN single point of the defect in the perfect supercell, with a search for lower electronic states, in our DFT code (216 atoms): 41 s on one H100.", "r²SCAN single point of the host alone in the perfect supercell, with a search for lower electronic states, in our DFT code (216 atoms): 1,597 s on 16 vCPUs (AMD EPYC).", "RPBE single point of the defect in the perfect supercell, with a search for lower electronic states, in our DFT code (216 atoms): 33 s on one H100.", "RPBE single point of the host alone in the perfect supercell, with a search for lower electronic states, in our DFT code (216 atoms): 891 s on 16 vCPUs (AMD EPYC)."]}